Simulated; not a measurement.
{"material": "Fm-3m RbH(100) on I-4m2 KGa₃(112)", "family": "junctions of semiconductors and insulators", "design": {"substrate": "KGa3", "film": "RbH", "fit": 1}, "method": "One abrupt interface between two stoichiometric slabs in vacuum, at 0 K, with the film strained to the substrate. Indices are on the axes of each space group's standard setting. Each crystal was relaxed beforehand in r²SCAN+rVV10 in VASP. The learned potential PET-MAD ranked its faces and endings, and with D3 chose the arrangement, and but for magnetic metals and some other magnets set the film's thinning and inner displacements and each slab's far face, which DFT holds as they are. r²SCAN+rVV10 in our DFT code (PAW, 480 eV, dipole correction) relaxed up to 6 Å on each side of the interface, and the same atoms of each slab alone, for up to three pairs of endings. The values are those of the pair with the highest work of separation less the cost of its two cuts, which is the potential's less what the bare slabs gain in DFT. Band edges are those of the unstrained bulk crystals in HSE06, plus any spin–orbit shift from r²SCAN in VASP, lined up by the atoms' potentials in each slab's middle, and followed to the interface along any field there.", "check_against_measurements": {"summary": "The valence offsets were compared with published measurements on 103 pairs, whatever face was measured, and the conduction offsets on 40, many of them derived from measured gaps. They were 0.91 and 0.93 eV off (root mean square). Half of the valence offsets were within 0.38 eV, but 19 missed by over 1 eV, and the worst by 3.9 eV. Sorted afterwards, those with a face that is said to be made neutral by a partly filled plane, or with a warning of a field, did no better than predicting no change, and those with a gap of over 6 eV were about 1.2 eV off. The work and the dipole are unchecked. About a fifth of the library was added after this comparison: most of its magnets, ordered alloys and semimetals, every crystal of over 24 atoms, and those with Pr, Nd or a noble gas.", "properties": {"valence offset": {"bar": "missed, with a mean error in a change of 0.92 eV, against a bar of 0.35 and 1.76 for predicting no change", "least_change_taken_as_resolved": "0.95 eV"}, "conduction offset": {"bar": "missed, with a mean error in a change of 0.70 eV, against a bar of 0.35 and 1.42 for predicting no change", "least_change_taken_as_resolved": "0.95 eV"}}}, "known_limit": "Our DFT code often warns that a k-mesh, which is shifted off Γ, lacks the crystal's symmetry. For 107 bulk crystals with that warning, the HSE06 gaps were within 0.1 eV of VASP's. Its effect on the slabs is untested.", "warnings": ["Nothing tests how far the two crystals would react in time, or whether this interface could be grown. Other faces, endings or oxygen contents can give very different values."], "caution": "Some of these results are doubtful; see the notes after them.", "substrate": {"formula": "KGa3", "space_group": "I-4m2", "lattice_lengths_A": [6.18, 6.18, 14.661], "face": "(112)", "cells_in_the_ending": 1, "outer_planes_before_relaxing": "Ga, Ga at 0.5 Å, KGa at 0.9 Å, Ga at 1.5 Å (the cut goes through a plane of Ga₂, and leaves it partly filled, with Ga)", "on_the_relaxed_bare_face": "each element's outermost atom lies at a depth of 0.0 Å for Ga and 0.3 Å for K", "hse06_gap_eV": 0.52, "r2scan_rvv10_gap_without_spin_orbit_coupling_eV": 0.38, "spin_orbit_coupling_included": true, "bare_ionisation_energy_eV": 3.64, "bare_electron_affinity_eV": 3.12}, "film": {"formula": "RbH", "space_group": "Fm-3m", "lattice_lengths_A": [5.961, 5.961, 5.961], "face": "(100)", "cells_in_the_ending": 1, "outer_planes_before_relaxing": "RbH, RbH at 3.0 Å", "on_the_relaxed_bare_face": "each element's outermost atom lies at a depth of 0.0 Å for Rb and 0.1 Å for H", "note": "The lattice lengths are the unstrained crystal's, and the bare levels the strained film's.", "hse06_gap_eV": 3.9, "r2scan_rvv10_gap_without_spin_orbit_coupling_eV": 3.24, "spin_orbit_coupling_included": true, "bare_ionisation_energy_eV": 4.09, "bare_electron_affinity_eV": 0.19}, "fit": "4 cells of RbH(100) on 1 of KGa₃(112), with [01-1] along [11-1], in 74.6 Å² and 128 atoms; the film is strained by +3.7% and +1.2% in the plane and −0.4% along its normal", "values": {"valence_offset_eV": -2.39, "conduction_offset_eV": 0.99, "work_of_separation_J_per_m2": 0.43, "shortest_distance_across_A": 1.62, "interface_dipole_eV": -1.94, "alignment": "straddling (type I), with the lower conduction edge in KGa₃ and the higher valence edge in KGa₃"}, "standard_errors": {}, "definitions": {"valence_offset_eV": "The film's valence edge less the substrate's.", "conduction_offset_eV": "The film's conduction edge less the substrate's.", "work_of_separation_J_per_m2": "The energy to part the interface into two relaxed slabs, with the film still strained.", "shortest_distance_across_A": "The shortest distance between an atom of the substrate and one of the film.", "interface_dipole_eV": "How far joining raises the film's levels against the substrate's, from where a common vacuum level puts them."}, "search": ["the learned potential PET-MAD, with D3's dispersion, relaxed 32 placings, and has a work of separation of 0.47 J/m² for this one", "KGa₃ ends, before relaxing and in one cell of its face, in Ga, Ga at 0.5 Å, KGa at 0.9 Å, Ga at 1.5 Å (the cut goes through a plane of Ga₂, and leaves it partly filled, with Ga)", "RbH ends, before relaxing and in one cell of its face, in RbH, RbH at 3.0 Å"], "other_endings": [], "bonding": "shortest distance across 1.62 Å (H–Ga, the film's atom first); contacts within 1.17 times their covalent radii and 0.7 Å of both atoms' shortest: H–Ga 1.3 per nm² at 1.62 Å, Rb–Ga 5.4 per nm² at 3.31–3.70 Å, Rb–K 1.3 per nm² at 4.21 Å", "structure": {"cell_A": [[8.534, 0.0, 0.0], [0.0, 8.739, 0.0], [0.0, 0.0, 56.0]], "symbols": "Ga Ga K Ga Ga K Ga Ga Ga K Ga Ga Ga Ga K Ga Ga K Ga Ga Ga K Ga Ga Ga Ga K Ga Ga K Ga Ga Ga K Ga Ga Ga Ga K Ga Ga K Ga Ga Ga K Ga Ga Ga Ga K Ga Ga K Ga Ga Ga K Ga Ga Ga Ga K Ga Ga K Ga Ga Ga K Ga Ga Rb H Rb H Rb H Rb H Rb H Rb H Rb H Rb H Rb H Rb H Rb H Rb H Rb H Rb H Rb H Rb H Rb H Rb H Rb H Rb H Rb H Rb H Rb H Rb H Rb H Rb H Rb H Rb H", "substrate_atoms": 72, "positions_from_the_learned_potential_A": [[2.96, 5.06, 6.77], [1.63, 7.28, 7.34], [3.1, 1.65, 7.3], [0.59, 4.92, 7.85], [3.98, 7.16, 8.22], [5.92, 4.33, 8.22], [5.93, 8.63, 8.57], [8.1, 7.51, 8.72], [2.68, 5.32, 9.53], [0.11, 2.16, 9.56], [1.94, 7.78, 10.01], [0.24, 5.7, 10.32], [5.17, 1.27, 10.47], [3.61, 3.45, 10.98], [5.41, 6.44, 11.43], [2.81, 0.91, 11.46], [6.07, 2.99, 11.98], [8.12, 0.0, 12.31], [8.12, 4.37, 12.31], [1.61, 3.03, 12.66], [4.87, 0.9, 13.2], [2.3, 6.55, 13.24], [4.15, 3.47, 13.63], [2.48, 1.34, 14.12], [7.46, 5.71, 14.26], [5.79, 7.84, 14.75], [7.64, 2.18, 15.14], [5.07, 5.27, 15.18], [8.33, 7.4, 15.72], [1.82, 4.37, 16.07], [1.82, 0.0, 16.07], [3.85, 7.4, 16.41], [7.1, 5.27, 16.96], [4.53, 2.18, 16.99], [6.39, 7.84, 17.38], [4.72, 5.71, 17.87], [1.16, 1.34, 18.02], [8.02, 3.47, 18.5], [1.35, 6.55, 18.89], [7.31, 0.9, 18.93], [2.03, 3.03, 19.47], [4.06, 0.0, 19.82], [4.06, 4.37, 19.82], [6.09, 3.03, 20.17], [0.81, 0.9, 20.71], [6.77, 6.55, 20.75], [0.09, 3.47, 21.14], [6.96, 1.34, 21.62], [3.4, 5.71, 21.77], [1.73, 7.84, 22.26], [3.58, 2.18, 22.65], [1.02, 5.27, 22.68], [4.27, 7.4, 23.23], [6.33, 4.32, 23.62], [6.33, 0.0, 23.6], [8.35, 7.35, 23.91], [3.08, 5.21, 24.4], [0.51, 2.11, 24.41], [2.29, 7.74, 24.9], [0.71, 5.63, 25.39], [5.59, 1.35, 25.58], [3.97, 3.36, 25.9], [5.79, 6.48, 26.41], [3.2, 0.78, 26.43], [6.4, 3.08, 27.28], [8.53, 0.11, 27.4], [8.53, 4.31, 27.33], [2.01, 2.92, 27.53], [5.44, 0.72, 28.13], [2.71, 6.39, 28.47], [4.32, 3.6, 28.53], [3.23, 1.32, 29.03], [5.31, 7.84, 49.23], [7.44, 5.65, 49.16], [7.45, 5.67, 46.27], [5.3, 7.84, 46.28], [5.31, 7.84, 43.3], [7.44, 5.66, 43.3], [7.44, 5.66, 40.33], [5.31, 7.84, 40.33], [5.31, 7.84, 37.36], [7.44, 5.66, 37.36], [7.46, 5.65, 34.5], [5.27, 7.88, 34.31], [5.44, 7.71, 31.29], [7.51, 5.72, 31.69], [1.04, 7.84, 49.23], [3.17, 5.65, 49.16], [3.18, 5.67, 46.27], [1.04, 7.84, 46.28], [1.04, 7.84, 43.3], [3.17, 5.66, 43.3], [3.17, 5.66, 40.33], [1.04, 7.84, 40.33], [1.04, 7.84, 37.36], [3.17, 5.66, 37.36], [3.17, 5.65, 34.31], [1.08, 7.89, 34.46], [0.8, 7.83, 31.68], [2.98, 5.99, 31.31], [5.31, 3.47, 49.23], [7.44, 1.28, 49.16], [7.45, 1.3, 46.27], [5.3, 3.47, 46.28], [5.31, 3.47, 43.3], [7.44, 1.29, 43.3], [7.44, 1.29, 40.33], [5.31, 3.47, 40.33], [5.31, 3.47, 37.36], [7.44, 1.29, 37.36], [7.45, 1.32, 34.47], [5.26, 3.44, 34.35], [5.79, 3.51, 31.43], [7.57, 1.3, 31.64], [1.04, 3.47, 49.23], [3.17, 1.28, 49.16], [3.18, 1.3, 46.27], [1.04, 3.47, 46.28], [1.04, 3.47, 43.3], [3.17, 1.29, 43.3], [3.17, 1.29, 40.33], [1.04, 3.47, 40.33], [1.04, 3.47, 37.36], [3.17, 1.29, 37.36], [3.17, 1.3, 34.5], [1.09, 3.45, 34.29], [0.99, 3.61, 31.03], [2.67, 0.66, 30.38]], "relaxed_positions_A": [[2.96, 5.06, 6.77], [1.63, 7.28, 7.34], [3.1, 1.65, 7.3], [0.59, 4.92, 7.85], [3.98, 7.16, 8.22], [5.92, 4.33, 8.22], [5.93, 8.63, 8.57], [8.1, 7.51, 8.72], [2.68, 5.32, 9.53], [0.11, 2.16, 9.56], [1.94, 7.78, 10.01], [0.24, 5.7, 10.32], [5.17, 1.27, 10.47], [3.61, 3.45, 10.98], [5.41, 6.44, 11.43], [2.81, 0.91, 11.46], [6.07, 2.99, 11.98], [8.12, 0.0, 12.31], [8.12, 4.37, 12.31], [1.61, 3.03, 12.66], [4.87, 0.9, 13.2], [2.3, 6.55, 13.24], [4.15, 3.47, 13.63], [2.48, 1.34, 14.12], [7.46, 5.71, 14.26], [5.79, 7.84, 14.75], [7.64, 2.18, 15.14], [5.07, 5.27, 15.18], [8.33, 7.4, 15.72], [1.82, 4.37, 16.07], [1.82, 0.0, 16.07], [3.85, 7.4, 16.41], [7.1, 5.27, 16.96], [4.53, 2.18, 16.99], [6.39, 7.84, 17.38], [4.72, 5.71, 17.87], [1.16, 1.34, 18.02], [8.02, 3.47, 18.5], [1.35, 6.55, 18.89], [7.31, 0.9, 18.93], [2.03, 3.03, 19.47], [4.06, 0.0, 19.82], [4.06, 4.37, 19.82], [6.09, 3.03, 20.17], [0.81, 0.9, 20.71], [6.77, 6.55, 20.75], [0.09, 3.47, 21.14], [6.96, 1.34, 21.62], [3.4, 5.71, 21.77], [1.73, 7.84, 22.26], [3.58, 2.18, 22.65], [1.02, 5.27, 22.68], [4.27, 7.4, 23.23], [6.3, 4.32, 23.6], [6.33, -0.0, 23.61], [8.33, 7.33, 23.92], [3.01, 5.2, 24.43], [0.49, 2.1, 24.45], [2.28, 7.72, 24.9], [0.63, 5.59, 25.42], [5.62, 1.43, 25.57], [3.84, 3.3, 25.84], [5.83, 6.47, 26.35], [3.26, 0.74, 26.43], [6.64, 3.07, 27.24], [8.53, -0.06, 27.38], [8.58, 4.55, 27.6], [1.86, 2.87, 27.58], [5.4, 0.58, 28.15], [2.9, 6.24, 28.44], [4.44, 3.28, 28.36], [3.09, 1.29, 29.05], [5.3, 7.86, 49.23], [7.43, 5.67, 49.16], [7.44, 5.69, 46.26], [5.3, 7.86, 46.28], [5.3, 7.86, 43.29], [7.43, 5.68, 43.29], [7.43, 5.68, 40.33], [5.3, 7.86, 40.33], [5.3, 7.86, 37.36], [7.43, 5.68, 37.36], [7.45, 5.66, 34.49], [5.25, 7.91, 34.38], [5.43, 7.79, 31.36], [7.41, 5.69, 31.75], [1.03, 7.86, 49.23], [3.16, 5.67, 49.16], [3.18, 5.69, 46.26], [1.03, 7.86, 46.28], [1.03, 7.86, 43.29], [3.17, 5.68, 43.29], [3.17, 5.68, 40.33], [1.03, 7.86, 40.33], [1.03, 7.86, 37.36], [3.17, 5.68, 37.36], [3.16, 5.68, 34.27], [1.06, 7.88, 34.39], [0.7, 7.76, 31.42], [3.04, 5.92, 31.26], [5.3, 3.49, 49.23], [7.43, 1.3, 49.16], [7.44, 1.32, 46.26], [5.3, 3.49, 46.28], [5.3, 3.49, 43.29], [7.43, 1.31, 43.29], [7.43, 1.31, 40.33], [5.3, 3.49, 40.33], [5.3, 3.49, 37.36], [7.43, 1.31, 37.36], [7.46, 1.32, 34.45], [5.25, 3.45, 34.37], [5.71, 3.52, 31.4], [7.53, 1.31, 31.68], [1.03, 3.49, 49.23], [3.16, 1.3, 49.16], [3.18, 1.32, 46.26], [1.03, 3.49, 46.28], [1.03, 3.49, 43.29], [3.17, 1.31, 43.29], [3.17, 1.31, 40.33], [1.03, 3.49, 40.33], [1.03, 3.49, 37.36], [3.17, 1.31, 37.36], [3.14, 1.3, 34.44], [1.1, 3.47, 34.35], [0.92, 3.6, 31.07], [2.81, 0.7, 30.53]], "largest_force_eV_per_A": 0.051}, "notes_on_the_results": {"warnings": ["Alone, the slab of KGa₃ has states deep in its gap, as a face that isn't fully reconstructed does. Its bare levels, the dipole and the work may therefore be far from a real surface's, and so may the line-up where the crystals hardly bond.", "The joined cell has next to no gap in r²SCAN, so the offsets depend on how the states there are filled."]}, "run_times": ["structure search with the learned potential PET-MAD and D3 (128 atoms): 187 s on 16 vCPUs (AMD EPYC).", "r²SCAN+rVV10 potentials and edges of a bulk crystal in our DFT code, 2 runs (2 to 12 atoms): 5 to 23 s each on 16 vCPUs (AMD EPYC, Intel Xeon).", "HSE06 band edges of a bulk crystal in our DFT code, 2 runs (2 to 12 atoms): 5 to 25 s each on 16 vCPUs (AMD EPYC, Intel Xeon).", "r²SCAN+rVV10 relaxation of a slab in our DFT code, 3 runs (56 to 128 atoms): 27 to 252 s each on 16 vCPUs (AMD EPYC, Intel Xeon).", "r²SCAN+rVV10 single point of a slab in our DFT code, 3 runs (56 to 128 atoms): 32 to 257 s each on 16 vCPUs (Intel Xeon)."]}